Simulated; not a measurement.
{"formula": "BaGe(IO3)6", "space_group": "R3", "property": "Bader charges", "method": {"name": "r²SCAN, with Bader's analysis of the density", "program": "our DFT code", "known_error": "In our tests on over 100 crystals, our DFT code's and VASP's mean charges of an element differed by 0.01 e in the median, and by about 0.3 e at most, in perchlorates, where our DFT code's match a calculation with all the electrons."}, "notes": ["Sites are numbered by element in the order of the structure's list, and are given only where an element's atoms differ by 0.05 e or more.", "A Bader charge is not an oxidation state: in a salt it's usually smaller, and in an alloy it also counts how the atoms share the space.", "Our own script averages the atoms' charges, and gives any maximum of the density on a bond between two like atoms of a non-metal or metalloid to those atoms.", "The values leave out spin–orbit coupling.", "The remaining notes are on the crystal's structure and ground state.", "The gap in r²SCAN is typically 20 to 30% too narrow, by our tests."], "structure": {"cell": {"a": 11.196, "c": 11.206}, "sites": [["Ba", "3a", 0, 0, -0.0109], ["Ge", "3a", 0, 0, 0.3416], ["I", "9b", 0.022, 0.6093, 0.1121], ["I", "9b", 0.0749, 0.3567, 0.897], ["O", "9b", 0.0539, 0.4818, 0.7006], ["O", "9b", 0.0636, 0.525, 0.4603], ["O", "9b", 0.0739, 0.1579, 0.4381], ["O", "9b", 0.1451, 0.762, 0.307], ["O", "9b", 0.1533, 0.0748, 0.2333], ["O", "9b", 0.1957, 0.7966, 0.5529]], "relaxed_in": "r²SCAN", "starting_structure": "a guess, made by putting other elements into another crystal's structure, and relaxing or resizing it with learned potentials"}, "values": {"mean_charges_e": {"Ba": 1.73, "Ge": 2.59, "I": 2.71, "O": -1.14}, "charges_of_unlike_sites_e": {"O1": -1.16, "O2": -1.09, "O3": -1.17, "O4": -1.1, "O5": -1.2, "O6": -1.13}, "mean_basin_volumes_Å3": {"Ba": 25.1, "Ge": 6.1, "I": 15.8, "O": 15.0}}, "ground_state": {"method": "r²SCAN", "program": "our DFT code", "energy_above_hull_meV_per_atom": 3, "magnetic_order": "none"}, "notes_on_the_results": {"notes": ["The basins leave out 2% of the cell, where the density is under 0.001 electrons per bohr³."]}, "run_times": {"this_property": ["Our DFT code, r²SCAN single point with Bader charges (26 atoms, 5×5×5 k-mesh): 37 s on 16 vCPUs (Intel Xeon)."]}}